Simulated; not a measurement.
{"material": "P6₃/mmc Ho(10-10) on Pna2₁ MgGeN₂(010)", "family": "metals on semiconductors and insulators", "design": {"substrate": "MgGeN2", "film": "Ho", "fit": 1}, "method": "One abrupt interface between two stoichiometric slabs in vacuum, at 0 K, with the film strained to the substrate. Indices are on the axes of each space group's standard setting. Each crystal was relaxed beforehand in r²SCAN+rVV10 in VASP. The learned potential PET-MAD ranked its faces and endings, and with D3 chose the arrangement, and but for magnetic metals and some other magnets set the film's thinning and inner displacements and each slab's far face, which DFT holds as they are. r²SCAN+rVV10 in our DFT code (PAW, 480 eV, dipole correction) relaxed up to 6 Å on each side of the interface, and the same atoms of each slab alone, for up to three pairs of endings. The values are those of the pair with the highest work of separation less the cost of its two cuts, which is the potential's less what the bare slabs gain in DFT. Band edges are those of the unstrained bulk crystals in HSE06, plus any spin–orbit shift from r²SCAN in VASP, lined up by the atoms' potentials in each slab's middle, and followed to the interface along any field there.", "check_against_measurements": {"summary": "The barriers were compared with published measurements on 249 pairs, whatever face was measured and with a pair's two barriers related by its measured gap, and were 0.45 eV off for electrons and 0.53 for holes (root mean square), with the largest misses on wide gaps. Their differences between two substrates under one metal beat predicting none, though for electrons only narrowly without the gaps of over 5 eV, but those between two metals on one substrate didn't: they were 0.44 eV off against 0.38, though 70% of those measured at 0.2 eV or more had the right sign. The works were compared with those of 62 pairs, mostly from liquid drops on ceramics or glass and then raised by 28% (the median by which the solid metals' calculated surface energies exceed their liquids' measured surface tensions), and were 0.76 J/m² too high on average, most of all on nitrides, SiC and diamond, and their differences were worse than predicting none (1.04 against 0.54 J/m²). The dipole is unchecked. Where two metals' barriers were calculated to differ by 0.65 eV or more, the measured difference was typically a third of that, so a ranking of metals is the calculation's, and may not hold in real contacts. The 25 electron barriers that were calculated at 0.6 eV or less, with 1.5 eV or more for holes, were 0.5 eV too low on average. About a fifth of the library was added after this comparison: most of its magnets, ordered alloys and semimetals, every crystal of over 24 atoms, and those with Pr, Nd or a noble gas. Eleven electron barriers with those metals, seven of them Cr's, were then 0.77 eV off, or 0.43 without Cr on BN, which was 2.2 eV too low. Three more were stopped unfinished.", "properties": {"electron barrier": {"bar": "missed, with an error in a change of substrate of 0.63 eV, against a bar of 0.40 and 1.31 for predicting no change", "least_change_taken_as_resolved": "0.65 eV"}, "hole barrier": {"bar": "missed, with an error in a change of substrate of 0.80 eV, against a bar of 0.40 and 1.71 for predicting no change", "least_change_taken_as_resolved": "0.8 eV"}}, "failed": {"a barrier's change between two metals on one substrate": "an error of 0.44 eV, against a bar of 0.40 and 0.38 for predicting no change", "work of separation": "an error in a change of 1.04 J/m², against a bar of 0.45 and 0.54 for predicting no change"}}, "known_limit": "Against measurements of liquid metals on crystals with a gap, this method's works of separation did worse than predicting no change. They are those of ideal, clean faces, and can be many times the measured ones, above all on diamond, SiC and nitrides. Where our DFT code holds a lanthanide's 4f shell in the core, it uses pslibrary's PAW files with an added f projector. That projector was set by agreement with VASP, so a repeat in VASP isn't wholly independent.", "warnings": ["The 4f electrons of Ho are held in the core, as for a trivalent atom, by pslibrary's PAW files with an added f projector that was set by agreement with VASP.", "Nothing tests how far the two crystals would react in time, or whether this interface could be grown. Other faces, endings or oxygen contents can give very different values."], "substrate": {"formula": "MgGeN2", "space_group": "Pna2_1", "lattice_lengths_A": [5.491, 6.593, 5.162], "face": "(010)", "cells_in_the_ending": 1, "outer_planes_before_relaxing": "MgGeN₂, MgGeN₂ at 1.8 Å", "on_the_relaxed_bare_face": "each element's outermost atom lies at a depth of 0.0 Å for N, 0.2 Å for Mg and 0.4 Å for Ge", "hse06_gap_eV": 4.17, "r2scan_rvv10_gap_without_spin_orbit_coupling_eV": 3.33, "spin_orbit_coupling_included": true, "bare_ionisation_energy_eV": 6.53, "bare_electron_affinity_eV": 2.37}, "film": {"formula": "Ho", "space_group": "P6_3/mmc", "lattice_lengths_A": [3.595, 3.595, 5.544], "face": "(10-10)", "cells_in_the_ending": 1, "outer_planes_before_relaxing": "Ho, Ho at 1.0 Å", "note": "The lattice lengths are the unstrained crystal's, and the bare levels the strained film's.", "bare_work_function_eV": 3.52}, "fit": "3 cells of Ho(10-10) on 2 of MgGeN₂(010), with [0001] along [100], in 56.7 Å² and 120 atoms; the film is strained by −1.0% and −4.3% in the plane and +1.6% along its normal", "values": {"electron_barrier_eV": 1.16, "hole_barrier_eV": 3.01, "work_of_separation_J_per_m2": 2.75, "shortest_distance_across_A": 2.21, "interface_dipole_eV": -0.01}, "standard_errors": {"work_of_separation_J_per_m2": 0.04, "electron_barrier_eV": 0.08, "hole_barrier_eV": 0.08, "interface_dipole_eV": 0.09, "shortest_distance_across_A": 0.04}, "definitions": {"electron_barrier_eV": "The substrate's conduction edge less the Fermi level.", "hole_barrier_eV": "The Fermi level less the substrate's valence edge.", "work_of_separation_J_per_m2": "The energy to part the interface into two relaxed slabs, with the film still strained.", "shortest_distance_across_A": "The shortest distance between an atom of the substrate and one of the film.", "interface_dipole_eV": "How far joining raises the film's levels against the substrate's, from where a common vacuum level puts them.", "standard_errors": "Rough allowances for tied endings, a field in a slab, charge in r²SCAN's bands or a semimetal's gap on the k-mesh. They aren't statistical, and leave out the method's own error."}, "search": ["the learned potential PET-MAD, with D3's dispersion, relaxed 32 placings of 2 pairs of endings, and has a work of separation of 2.76 J/m² for this one", "MgGeN₂ ends, before relaxing and in one cell of its face, in MgGeN₂, MgGeN₂ at 1.8 Å", "Ho ends, before relaxing and in one cell of its face, in Ho, Ho at 1.0 Å", "the potential has no spin, and was given Y in place of Ho"], "other_endings": ["in the same DFT with MgGeN₂ ending in another arrangement of the same planes, which ranks 0.02 J/m² behind: electron barrier 1.00 eV, hole barrier 3.16 eV, dipole +0.18 eV and work of separation 2.84 J/m², with a bare ionisation energy of 6.50 eV for MgGeN₂ and Ho–N nearest across (its joined cell's furthest atom, of Ho, moved 0.45 Å)", "another pair of endings ties with the first, in this ranking or in the potential's alone, so its values could have come first"], "bonding": "shortest distance across 2.21 Å (Ho–N, the film's atom first); contacts within 1.17 times their covalent radii and 0.7 Å of both atoms' shortest: Ho–N 8.8 per nm² at 2.21–2.57 Å, Ho–Ge 7.1 per nm² at 2.76–3.21 Å, Ho–Mg 3.5 per nm² at 3.23–3.51 Å", "structure": {"cell_A": [[0.0, 5.491, 0.0], [-10.324, 0.0, 0.0], [0.0, 0.0, 44.8]], "symbols": "N Ge Mg N N Mg Ge N N Ge Mg N N Mg Ge N N Ge Mg N N Mg Ge N N Ge Mg N N Mg Ge N N Ge Mg N N Mg Ge N N Ge Mg N N Mg Ge N N Ge Mg N N Mg Ge N N Ge Mg N N Mg Ge N N Ge Mg N N Mg Ge N N Ge Mg N N Mg Ge N N Ge Mg N N Mg Ge N N Ge Mg N N Mg Ge N Ho Ho Ho Ho Ho Ho Ho Ho Ho Ho Ho Ho Ho Ho Ho Ho Ho Ho Ho Ho Ho Ho Ho Ho", "substrate_atoms": 96, "positions_from_the_learned_potential_A": [[-2.08, 2.25, 7.03], [-2.7, 0.68, 7.47], [-0.08, 2.25, 7.19], [-4.45, 0.36, 7.31], [-1.88, 5.14, 8.71], [-2.59, 3.25, 8.76], [-0.02, 5.09, 8.82], [-4.69, 3.3, 8.92], [-4.67, 0.56, 10.34], [-0.05, 2.35, 10.45], [-2.58, 0.47, 10.51], [-1.9, 2.43, 10.57], [-4.48, 3.08, 11.99], [-0.0, 5.02, 12.1], [-2.62, 3.15, 12.11], [-2.09, 4.94, 12.23], [-2.09, 2.2, 13.63], [-2.62, 0.4, 13.75], [-0.0, 2.28, 13.77], [-4.48, 0.33, 13.87], [-1.9, 5.16, 15.29], [-2.58, 3.21, 15.39], [-0.04, 5.09, 15.41], [-4.67, 3.3, 15.52], [-4.67, 0.55, 16.93], [-0.04, 2.34, 17.05], [-2.58, 0.47, 17.06], [-1.9, 2.42, 17.17], [-4.48, 3.08, 18.58], [-0.0, 5.02, 18.69], [-2.62, 3.15, 18.71], [-2.09, 4.94, 18.82], [-2.09, 2.2, 20.23], [-2.62, 0.4, 20.34], [-0.0, 2.28, 20.36], [-4.48, 0.32, 20.48], [-1.9, 5.18, 21.88], [-2.61, 3.24, 21.95], [-0.05, 5.07, 21.96], [-4.7, 3.27, 22.17], [-4.64, 0.5, 23.53], [-0.06, 2.34, 23.54], [-2.52, 0.53, 23.67], [-1.9, 2.53, 23.74], [-4.39, 2.93, 25.31], [-0.03, 4.91, 25.21], [-2.47, 3.35, 25.36], [-2.12, 5.21, 25.59], [-7.24, 2.25, 7.03], [-7.86, 0.68, 7.47], [-5.24, 2.25, 7.19], [-9.62, 0.36, 7.31], [-7.04, 5.14, 8.71], [-7.75, 3.25, 8.76], [-5.18, 5.09, 8.82], [-9.85, 3.3, 8.92], [-9.84, 0.56, 10.34], [-5.21, 2.35, 10.45], [-7.74, 0.47, 10.51], [-7.06, 2.43, 10.57], [-9.64, 3.08, 11.99], [-5.16, 5.02, 12.1], [-7.78, 3.15, 12.11], [-7.25, 4.94, 12.23], [-7.25, 2.2, 13.63], [-7.78, 0.4, 13.75], [-5.16, 2.28, 13.77], [-9.64, 0.33, 13.87], [-7.06, 5.16, 15.29], [-7.74, 3.21, 15.39], [-5.2, 5.09, 15.41], [-9.84, 3.3, 15.52], [-9.84, 0.55, 16.93], [-5.2, 2.34, 17.05], [-7.74, 0.47, 17.06], [-7.06, 2.42, 17.17], [-9.64, 3.08, 18.58], [-5.16, 5.02, 18.69], [-7.78, 3.15, 18.71], [-7.25, 4.94, 18.82], [-7.25, 2.2, 20.23], [-7.78, 0.4, 20.34], [-5.16, 2.28, 20.36], [-9.64, 0.34, 20.47], [-7.06, 5.17, 21.91], [-7.7, 3.2, 21.99], [-5.21, 5.07, 21.99], [-9.81, 3.3, 22.08], [-9.89, 0.54, 23.51], [-5.17, 2.28, 23.69], [-7.8, 0.47, 23.7], [-7.03, 2.4, 23.83], [-9.65, 3.03, 25.07], [-5.27, 4.79, 25.07], [-7.79, 3.16, 25.4], [-7.34, 4.97, 25.52], [-0.0, 4.12, 37.77], [-8.61, 1.38, 36.56], [-1.72, 4.12, 34.6], [-10.32, 1.38, 33.44], [-0.01, 4.12, 31.35], [-8.62, 1.39, 30.19], [-1.69, 4.27, 28.09], [-0.03, 1.86, 26.92], [-3.44, 4.12, 37.77], [-1.72, 1.38, 36.56], [-5.16, 4.12, 34.6], [-3.44, 1.38, 33.44], [-3.45, 4.12, 31.35], [-1.75, 1.43, 30.15], [-5.12, 3.93, 28.16], [-3.43, 1.19, 26.79], [-6.88, 4.12, 37.77], [-5.16, 1.38, 36.56], [-8.6, 4.12, 34.6], [-6.88, 1.38, 33.44], [-6.89, 4.12, 31.3], [-5.13, 1.31, 30.16], [-8.62, 4.18, 28.2], [-6.89, 1.03, 27.05]], "relaxed_positions_A": [[-2.08, 2.25, 7.03], [-2.7, 0.68, 7.47], [-0.08, 2.25, 7.19], [-4.45, 0.36, 7.31], [-1.88, 5.14, 8.71], [-2.59, 3.25, 8.76], [-0.02, 5.09, 8.82], [-4.69, 3.3, 8.92], [-4.67, 0.56, 10.34], [-0.05, 2.35, 10.45], [-2.58, 0.47, 10.51], [-1.9, 2.43, 10.57], [-4.48, 3.08, 11.99], [-0.0, 5.02, 12.1], [-2.62, 3.15, 12.11], [-2.09, 4.94, 12.23], [-2.09, 2.2, 13.63], [-2.62, 0.4, 13.75], [-0.0, 2.28, 13.77], [-4.48, 0.33, 13.87], [-1.9, 5.16, 15.29], [-2.58, 3.21, 15.39], [-0.04, 5.09, 15.41], [-4.67, 3.3, 15.52], [-4.67, 0.55, 16.93], [-0.04, 2.34, 17.05], [-2.58, 0.47, 17.06], [-1.9, 2.42, 17.17], [-4.48, 3.08, 18.58], [-0.0, 5.02, 18.69], [-2.62, 3.15, 18.71], [-2.09, 4.94, 18.82], [-2.09, 2.2, 20.23], [-2.62, 0.4, 20.34], [-0.0, 2.28, 20.36], [-4.48, 0.32, 20.47], [-1.9, 5.18, 21.88], [-2.61, 3.24, 21.97], [-0.04, 5.06, 21.98], [-4.69, 3.27, 22.16], [-4.64, 0.49, 23.52], [-0.04, 2.33, 23.57], [-2.53, 0.53, 23.69], [-1.88, 2.52, 23.72], [-4.37, 2.92, 25.28], [0.03, 4.93, 25.27], [-2.45, 3.33, 25.35], [-2.17, 5.21, 25.62], [-7.24, 2.25, 7.03], [-7.86, 0.68, 7.47], [-5.24, 2.25, 7.19], [-9.62, 0.36, 7.31], [-7.04, 5.14, 8.71], [-7.75, 3.25, 8.76], [-5.18, 5.09, 8.82], [-9.85, 3.3, 8.92], [-9.84, 0.56, 10.34], [-5.21, 2.35, 10.45], [-7.74, 0.47, 10.51], [-7.06, 2.43, 10.57], [-9.64, 3.08, 11.99], [-5.16, 5.02, 12.1], [-7.78, 3.15, 12.11], [-7.25, 4.94, 12.23], [-7.25, 2.2, 13.63], [-7.78, 0.4, 13.75], [-5.16, 2.28, 13.77], [-9.64, 0.33, 13.87], [-7.06, 5.16, 15.29], [-7.74, 3.21, 15.39], [-5.2, 5.09, 15.41], [-9.84, 3.3, 15.52], [-9.84, 0.55, 16.93], [-5.2, 2.34, 17.05], [-7.74, 0.47, 17.06], [-7.06, 2.42, 17.17], [-9.64, 3.08, 18.58], [-5.16, 5.02, 18.69], [-7.78, 3.15, 18.71], [-7.25, 4.94, 18.82], [-7.25, 2.2, 20.23], [-7.78, 0.4, 20.34], [-5.16, 2.28, 20.36], [-9.64, 0.33, 20.46], [-7.06, 5.18, 21.89], [-7.7, 3.21, 22.02], [-5.2, 5.07, 22.0], [-9.79, 3.29, 22.08], [-9.88, 0.52, 23.51], [-5.17, 2.28, 23.7], [-7.78, 0.49, 23.7], [-7.02, 2.42, 23.82], [-9.65, 3.0, 25.12], [-5.23, 4.8, 25.12], [-7.77, 3.19, 25.42], [-7.32, 5.01, 25.48], [-0.04, 4.16, 37.62], [-8.64, 1.41, 36.42], [-1.76, 4.16, 34.45], [-10.36, 1.42, 33.3], [-0.04, 4.18, 31.3], [-8.64, 1.41, 30.18], [-1.72, 4.38, 28.01], [-0.06, 1.9, 27.03], [-3.48, 4.16, 37.62], [-1.76, 1.41, 36.42], [-5.2, 4.16, 34.45], [-3.48, 1.42, 33.3], [-3.49, 4.16, 31.22], [-1.75, 1.5, 30.09], [-5.2, 3.93, 28.23], [-3.46, 1.25, 26.85], [-6.92, 4.16, 37.62], [-5.2, 1.41, 36.42], [-8.64, 4.16, 34.45], [-6.92, 1.42, 33.3], [-6.89, 4.13, 31.22], [-5.18, 1.31, 30.11], [-8.71, 4.18, 28.32], [-6.95, 1.05, 27.03]], "largest_force_eV_per_A": 0.038}, "run_times": ["structure search with the learned potential PET-MAD and D3 (120 atoms): 405 s on 16 vCPUs (AMD EPYC).", "r²SCAN+rVV10 potentials and edges of a bulk crystal in our DFT code (16 atoms): 9 s on 16 vCPUs (AMD EPYC).", "HSE06 band edges of a bulk crystal in our DFT code (16 atoms): 14 s on 16 vCPUs (AMD EPYC).", "r²SCAN+rVV10 relaxation of a slab in our DFT code, 5 runs (24 to 120 atoms): 64 to 1,106 s each on 16 vCPUs (AMD EPYC, Intel Xeon).", "r²SCAN+rVV10 single point of a slab in our DFT code, 5 runs (24 to 120 atoms): 66 to 1,087 s each on 16 vCPUs (Intel Xeon)."]}